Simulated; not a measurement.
{"formula": "CaNb4O11", "space_group": "P6_322", "property": "band gap", "method": {"name": "HSE06, without phonons or spin–orbit coupling, but for the values that name the coupling", "program": "dft"}, "notes": ["HSE06's band edges were sought on its k-mesh, at points where the ground state's bands lie at or near their edges, and where its own levels pointed to a narrower gap. So a place that symmetry doesn't fix is usually taken from those bands, and is only rough.", "Coordinates of k are in the reciprocal axes of the conventional cell."], "structure": {"cell": {"a": 6.235, "c": 12.281}, "sites": [["Ca", "2c", "1/3", "2/3", 0.25], ["Nb", "2d", "1/3", "2/3", 0.75], ["Nb", "6g", 0.6426, 0, 0], ["O", "4f", "1/3", "2/3", 0.0345], ["O", "6g", 0.2436, 0, 0], ["O", "12i", 0.0546, 0.4368, 0.6553]], "relaxed_in": "r²SCAN", "starting_structure": "a guess, made by putting other elements into another crystal's structure, and relaxing or resizing it with learned potentials"}, "values": {"band_gap_eV": 4.24, "gap_type": "indirect", "valence_top_at": "A", "conduction_bottom_at": "near k = (0.32, 0.32, 0.2)", "least_direct_gap_eV": 4.32, "least_direct_gap_at": "near k = (0, 0, 0.25)", "band_gap_with_spin_orbit_eV": 4.18}, "ground_state": {"method": "r²SCAN", "program": "dft", "energy_above_hull_meV_per_atom": 2, "band_gap_eV": 3.24, "magnetic_order": "none"}, "notes_on_the_results": {"notes": ["The gap with spin–orbit coupling is HSE06's, less the 0.06 eV that the coupling takes from the gap in r²SCAN on this structure."], "on_the_method": {"known_error": "In our tests on 35 oxides of early transition metals to which it gave over 4 eV, HSE06's gap was always wider than the measured one, mostly an edge of absorption, by 1.0 eV on average."}}, "run_times": {"this_property": ["HSE06 single point with band energies (32 atoms, 18 k-points, bands at 2 k-points): 47 s on 16 vCPUs (AMD EPYC).", "r²SCAN+SOC single point with band energies (32 atoms, 32 k-points, with a search for the band edges over many further k-points): 83 s on 16 vCPUs (AMD EPYC).", "Together these used 35 vCPU-minutes.", "Of these, the runs added for a study of the band edges with spin–orbit coupling (methods run: r²SCAN+SOC) used 22 vCPU-minutes.", "A calculation may also rest on runs that weren't added for it."]}}